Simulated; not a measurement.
{"formula": "V12PdPt3", "space_group": "Pmmm", "property": "orbital make-up of the electronic states", "method": {"name": "r²SCAN, with Löwdin's projections of the states", "program": "our DFT code", "known_error": "In our tests on 61 crystals, our DFT code and VASP agreed within 0.05 eV on a centre and 1 point on a share nine times in ten, but another choice of orbitals often changes a share by 10 to 60% of itself, and typically moves a centre by 0.1 eV, or by 0.3 for an early metal's d and 0.7 for a metal's p."}, "notes": ["Our DFT code projects the states on free atoms' orbitals, made orthogonal by Löwdin's method, and our own script averages over energy, so counts and shares are approximate.", "A shell's centre is the mean energy of the middle 80% of its filled states, over all its element's atoms, and its marks are the means around their 10% and 90% points. Its count includes its share of the bonds, so a formally empty shell has one too.", "Energies are from the Fermi level, and states are counted down to −12 eV, or −17 for V 3d. A shell may have gaps between its marks, so its centre is a mean and needn't be a level. Weight in a distant band can pull a mark far out, and the centre too.", "Densities of states are of both spins, and are converged to about 5%, except beside narrow peaks and in dips. Those at the Fermi level are averaged over about 0.1 eV, so beside a steep edge they take in its tail.", "The rest of the states lies in shells that aren't named, such as most elements' outer s, or in no orbital, as between the atoms. Most metals' empty p shells aren't projected on, so their neighbours' counts and shares take in part of that weight.", "These states are calculated without spin–orbit coupling, which would split Pt 5d.", "The remaining notes are on the crystal's structure and ground state.", "r²SCAN can give a metal moments that are too large, or that the real one lacks, and can choose the wrong order."], "values": {"filled_shells": {"V 3d": {"electrons_per_atom": 3.9, "centre_eV": -1.81, "lower_mark_eV": -4.8, "upper_mark_eV": -0.4}, "Pd 4d": {"electrons_per_atom": 9.1, "centre_eV": -4.5, "lower_mark_eV": -5.2, "upper_mark_eV": -2.8}, "Pt 5d": {"electrons_per_atom": 8.7, "centre_eV": -4.88, "lower_mark_eV": -5.5, "upper_mark_eV": -3.0}}, "states_at_the_fermi_level_per_eV_per_atom": 1.05, "mean_states_per_eV_per_atom_in_ranges_from_the_fermi_level": {"−1.5 to 0 eV": 1.11, "−0.3 to 0 eV": 0.83, "0 to 0.3 eV": 1.12, "0 to 1.5 eV": 1.09}, "shares_at_the_fermi_level_percent": {"V 3d": 82, "Pt 5d": 7, "Pd 4d": 3, "the rest": 9}, "states_at_the_fermi_level_per_eV_per_atom_of_its_element": {"V 3d": 1.15, "Pd 4d": 0.44, "Pt 5d": 0.38}}, "structure": {"cell": {"a": 4.793, "b": 4.791, "c": 9.59}, "sites": [["V", "2m", 0, 0.252, 0], ["V", "2n", 0, 0.2519, 0.5], ["V", "2s", 0.5, 0, 0.1252], ["V", "2s", 0.5, 0, 0.375], ["V", "4x", 0.2475, 0.5, 0.2509], ["Pd", "1f", 0.5, 0.5, 0], ["Pt", "1h", 0.5, 0.5, 0.5], ["Pt", "2q", 0, 0, 0.2495]], "relaxed_in": "r²SCAN", "starting_structure": "a guess, made by putting other elements into another crystal's structure, and relaxing or resizing it with learned potentials"}, "ground_state": {"method": "r²SCAN", "program": "our DFT code", "energy_above_hull_meV_per_atom": 22, "magnetic_order": "antiferromagnetic"}, "notes_on_the_results": {"notes": ["Within 1.5 eV of the Fermi level the density of states, per eV and atom and averaged over about 0.1 eV, is highest (1.94) at the lower end of that range. Within 1.5 eV of the Fermi level it is lowest (0.57) at +1.05 eV."]}, "run_times": {"this_property": ["Our DFT code, r²SCAN single point with density of states (16 atoms, 256 k-points, 1,372-point k-mesh for the density of states, spin-polarised): 5.7 min on 16 vCPUs (AMD EPYC)."]}}